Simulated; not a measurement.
{"formula": "PtVSe5", "space_group": "Cmcm", "property": "Bader charges", "method": {"name": "r²SCAN+rVV10, with Bader's analysis of the density", "program": "our DFT code", "known_error": "In our tests on over 100 crystals, our DFT code's and VASP's mean charges of an element differed by 0.01 e in the median, and by about 0.3 e at most, in perchlorates, where our DFT code's match a calculation with all the electrons."}, "notes": ["Sites are numbered by element in the order of the structure's list, and are given only where an element's atoms differ by 0.05 e or more.", "A Bader charge is not an oxidation state: in a salt it's usually smaller, and in an alloy it also counts how the atoms share the space.", "Our own script averages the atoms' charges, and gives any maximum of the density on a bond between two like atoms of a non-metal or metalloid to those atoms.", "Electrons between the atoms, as in an electride, count as an atom's unless the density has a maximum there.", "The values leave out spin–orbit coupling."], "values": {"mean_charges_e": {"Pt": 0.09, "V": 1.43, "Se": -0.3}, "charges_of_unlike_sites_e": {"Se1": -0.42, "Se2": -0.4, "Se3": -0.15}, "mean_basin_volumes_Å3": {"Pt": 17.7, "V": 9.3, "Se": 24.5}}, "structure": {"cell": {"a": 3.41, "b": 12.367, "c": 14.184}, "sites": [["Pt", "4a", 0, 0, 0], ["V", "4c", 0, 0.4922, 0.25], ["Se", "4c", 0, 0.8426, 0.25], ["Se", "8f", 0, 0.0999, 0.1521], ["Se", "8f", 0, 0.3885, 0.085]], "relaxed_in": "r²SCAN+rVV10", "starting_structure": "a guess, made by putting other elements into a structure that a learned potential had relaxed, and scaling its cell"}, "ground_state": {"method": "r²SCAN+rVV10", "program": "our DFT code", "energy_above_hull_meV_per_atom": 96, "magnetic_order": "none"}, "run_times": {"this_property": ["Our DFT code, r²SCAN+rVV10 single point with Bader charges (14 atoms, 324 k-points): 35 s on 16 vCPUs (Intel Xeon)."]}}